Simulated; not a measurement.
{"series": "Ordered monolayers: R–NH₂ → RNH₂*; bare Ni(111); 5.50 molecules per nm²", "what_changes": "the tail", "about": "These values are gathered from the members' own records, and the series may have further members that aren't given here. A pair of members is compared in the methods that have both. The methods disagree on it if two put it in opposite orders, each by more than any stated margin, and it's otherwise too close to tell if one is within that margin. Signs are counted likewise. A percentage is null where the mean size is within the margin. Agreement between methods doesn't show that they're right.", "quantities": [{"quantity": "the energy of the equation, per molecule, in eV", "members": [{"member": "R = butyl", "rev-vdW-DF2": -1.01, "r²SCAN+rVV10": -1.1, "optB88-vdW": -1.15, "BEEF-vdW": -0.55}, {"member": "R = octyl", "note": "Not every molecule has a bond to the face, going by distances.", "rev-vdW-DF2": -1.37, "r²SCAN+rVV10": -1.44, "optB88-vdW": -1.68, "BEEF-vdW": -0.94}, {"member": "R = dodecyl", "rev-vdW-DF2": -1.67, "r²SCAN+rVV10": -1.79, "optB88-vdW": -2.11, "BEEF-vdW": -1.04}, {"member": "R = octadecyl", "rev-vdW-DF2": -2.2, "r²SCAN+rVV10": -2.32, "optB88-vdW": -2.84, "BEEF-vdW": -1.42}], "agreement": {"margin": 0.1, "r²SCAN+rVV10 against rev-vdW-DF2": {"on_each_member's_sign": {"agree": 4, "disagree": 0}, "on_each_pair's_order": {"agree": 6, "disagree": 0}, "mean_difference": -0.1, "mean_absolute_difference_as_percent_of_the_mean_size": 6.4, "mean_absolute_difference_in_changes_between_members_as_percent_of_their_mean_size": 4.7}, "optB88-vdW against rev-vdW-DF2": {"on_each_member's_sign": {"agree": 4, "disagree": 0}, "on_each_pair's_order": {"agree": 6, "disagree": 0}, "mean_difference": -0.382, "mean_absolute_difference_as_percent_of_the_mean_size": 24.5, "mean_absolute_difference_in_changes_between_members_as_percent_of_their_mean_size": 42.1}, "BEEF-vdW against rev-vdW-DF2": {"on_each_member's_sign": {"agree": 4, "disagree": 0}, "on_each_pair's_order": {"agree": 5, "disagree": 0, "too_close_to_tell": 1}, "mean_difference": 0.575, "mean_absolute_difference_as_percent_of_the_mean_size": 36.8, "mean_absolute_difference_in_changes_between_members_as_percent_of_their_mean_size": 31.5}}}, {"quantity": "the change of work function, in eV"}]}